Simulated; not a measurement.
{"formula": "Ra3Mo2O6N2", "space_group": "R-3m", "property": "effective masses", "method": {"name": "r²SCAN without spin–orbit coupling or phonons, as the bare bands' conductivity masses, averaged over each edge's carriers at 300 K", "program": "The DFT code and BoltzTraP2 26.3.1"}, "notes": ["A carrier's mass is the harmonic mean over directions.", "The distance to the next band is the least at one k-point, among the states within 0.1 eV of the edge.", "Spin–orbit coupling on its heavy atoms can change the masses markedly.", "Coordinates of k are in the reciprocal axes of the conventional cell.", "The remaining notes are on the crystal's structure and ground state.", "Nearly all the compounds of Ra from which the hull is built are copies of like elements' compounds, so a missing competing phase is likelier than usual.", "In a wide-gap oxide of Ti, V, Nb, Ta, Mo or W, the gap in r²SCAN is typically 0 to 15% below the measured edge of absorption, by our tests."], "caution": "Some of these results are doubtful; see the notes after them.", "structure": {"cell": {"a": 6.094, "c": 22.019}, "sites": [["Ra", "3a", 0, 0, 0], ["Ra", "6c", 0, 0, 0.2032], ["Mo", "6c", 0, 0, 0.4076], ["O", "18h", 0.1638, 0.8362, 0.565], ["N", "6c", 0, 0, 0.3293]], "relaxed_in": "r²SCAN", "starting_structure": "a guess, made by putting other elements into another crystal's structure, with its cell estimated from like compounds, by learned potentials and a fit to DFT's volumes"}, "values": {"electron_mass_mₑ": 1.4, "electron_masses_by_direction_mₑ": {"in the ab plane": 1.6, "along c": 1.1}, "electron_density_of_states_mass_mₑ": 3.0, "effective_density_of_conduction_states_at_300_K_per_cm3": 1.3e+20, "conduction_bottom_at": "zone-boundary point k = (0.5, 0, 0.5)", "distance_to_the_next_conduction_band_eV": 0.32, "hole_mass_mₑ": 6.5, "hole_masses_by_direction_mₑ": {"in the ab plane": 14, "along c": 3.1}, "hole_density_of_states_mass_mₑ": 16, "effective_density_of_valence_states_at_300_K_per_cm3": 1.6e+21, "valence_top_at": "zone-boundary point k = (0, 0, 1.5)", "distance_to_the_next_valence_band_eV": 0.0}, "ground_state": {"method": "r²SCAN", "program": "dft", "energy_above_hull_meV_per_atom": 0, "magnetic_order": "none"}, "notes_on_the_results": {"notes": ["Two bands meet at the valence top, to within 5 meV.", "HSE06 puts the valence top at zone-boundary point k = (0, 0.5, 1), so the holes' masses may differ from these."], "on_the_method": {"known_error": "We have no test on bands as narrow as its holes', whose masses depend strongly on the functional, and whose real carriers often hop as small polarons, while in our tests the electrons' masses of 12 semiconductors were 8% off HSE06's."}}, "run_times": {"this_property": ["r²SCAN single point with band energies (13 atoms, 49 k-points, bands at 32 k-points): 16 s on 4 vCPUs (Intel Xeon).", "r²SCAN single point with band energies, 4 runs (13 atoms, 49 k-points): from 12 s (bands at 216 k-points) to 28 s (bands at 320 k-points) on 16 vCPUs, summing to 84 s.", "BoltzTraP2, band interpolation and Boltzmann transport (13 atoms, 6 bands, 423 irreducible k-points): 5 s on 4 vCPUs (Intel Xeon).", "Together these used 24 vCPU-minutes."]}}